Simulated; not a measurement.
{"what": "One H atom of 25 eV hits a rearranged form of bare β-Si₃N₄(0001), along the normal, as an ion from a plasma would", "aimed_at": "a point 0.1 Å from the highest Si atom", "series": "Other records change one of the energy, the projectile, the angle, the aim and the surface.", "method": "Born–Oppenheimer dynamics on r²SCAN forces from plane-wave PAW DFT in VASP, at a cutoff of 400 eV, with the PAW files Si_GW, N_GW_new and H_GW, the Γ point, Gaussian smearing of 0.08 eV and no dipole correction. Our script moved the atoms by velocity Verlet, with a varying time step. The slab was relaxed in r²SCAN, to forces of 0.02 eV/Å, and starts at rest, with no thermal or zero-point motion. The H arrives as a neutral atom with 25 eV far from the surface, and stands for an ion that has been neutralised on its way in. It starts spin-polarised, and the total spin is free to change. The atoms at the slab's back are on weak springs, with friction and a mass of at least 16 daltons, so that they take up the shock as a deep solid would. Atoms over 4.9 Å to the side of the first contact have a weaker friction, which takes up what would have spread sideways, unless the projectile has touched them or they're off their sites. Spin-polarised states are tried as atoms come loose. They're also tried every 70 steps while a bond is broken. If a trial's state is lower, and the atom or group that gains the moment is loose, that gets the difference back as motion, having been pulled back by too high a state. Otherwise the difference is lost. Whatever comes clear of the slab is taken out of the cell, and its energy is corrected for the rest of its way by calculating it and the slab apart. The run ends 60 fs after the last atom had 1 eV or was on its way out, or at a limit of time or steps. It goes on for up to 510 fs after the hardest collision while a halogen, or a projectile heavier than He, is driven in and most of the energy is potential, since it may then rebound. If a bond has changed, an atom other than H is over 2 Å from its place, or the slab has gained or lost an atom, it's then relaxed with its back held, which is a sudden quench.", "surface": "The slab was cut from the bulk crystal, with five atomic planes. Its lowest layers are held at the bulk's places, and their cut bonds are capped with H. Its top was annealed with the learned potential PET-MAD-S 1.6, and r²SCAN+rVV10 then chose among several forms. This is the cleaved face, whose threefold Si and twofold N atoms have states in the gap. The crystal's own narrow channels run straight through the slab, to its held back. All that, and any count in its name, describes the surface as it was first made. A further search with nothing added, on learned potentials and then in DFT, found a rearranged form, which is the start here. Its energy against the first, in eV a cell, is -1.51 in r²SCAN+rVV10, -1.93 in RPBE and -1.71 in rev-vdW-DF2. Back bonds broken: 3 Si–N. New ones: 9 Si–N. Pairs of tetrahedra that share an edge, which may be unusually reactive: 9, against 0 at first. A real surface needn't have this form. The cell is Si₄₅N₆₀H₁₈, over 150 Å², and 7.5 Å thick. Here only 60 atoms count as its back, and the rest are free.", "known_errors": "This is one trajectory, and no yield or mean. The first collision changes smoothly with the aim and the energy, but what leaves and what damage stays can change wholly with a shift of a few tenths of an Å, as a real surface's vibrations would bring. The surface is undamaged, where one under a plasma is soon disordered. The electrons stay in their ground state, so an ion's neutralisation energy and any heating of the electrons are left out. Along the part of its path that lies no more than 1 Å outside the slab, Lindhard and Scharff's formula puts the projectile's loss to them at 0.6 eV (2% of its energy), which is only a rough guide for so slow an atom, and ignores the slab's gap, which should lessen it. The usual cells' sizes and frictions were tested with the learned potential NEP89 and a ZBL repulsion, on 780 impacts of Ar at 25 to 75 eV on 13 surfaces, against cells of about 800 to 1,500 atoms, which for the amorphous ones were wider but no deeper. The projectile's fate was the same in 97%, and the energy that it kept differed by a mean 0.4% of the impact's. Where either cell lost an atom off its top, both lost as many in about 70%. The counts of broken bonds differed by 28% of their mean. This sort of impact hasn't been checked against measurements.", "depths": "Depths count down from the host's top, which is the highest atom of its own elements in the slab at rest, outside any loose molecule, and are negative above that. Bonds are judged by distance.", "first_atoms_near_the_line_of_flight_in_r²SCAN": [{"atom": "Si", "depth_Å": 0.61, "off_the_line_by_Å": 0.1, "bonded_to": "4 N", "its_shortest_bond_Å": 1.68, "Bader_charge_e": 3.01}, {"atom": "N", "depth_Å": 0.0, "off_the_line_by_Å": 1.66, "bonded_to": "2 Si", "its_shortest_bond_Å": 1.63, "Bader_charge_e": -2.14}, {"atom": "N", "depth_Å": 0.46, "off_the_line_by_Å": 1.78, "bonded_to": "3 Si", "its_shortest_bond_Å": 1.74, "Bader_charge_e": -2.22}, {"atom": "N", "depth_Å": 0.78, "off_the_line_by_Å": 1.71, "bonded_to": "3 Si", "its_shortest_bond_Å": 1.73, "Bader_charge_e": -2.25}], "outcome_in_r²SCAN": "The H is reflected, and keeps 22.17 eV (88.7% of its energy). Nothing else leaves within 75 fs. No bond is left broken or new.", "the_trajectory_in_r²SCAN": {"fs": 75, "steps": 92, "the_projectile's_greatest_depth_Å": -0.05, "its_closest_approaches_Å": {"N": 1.68, "Si": 0.69}, "what_came_clear": [{"what": "H", "through": "the top", "clear_after_fs": 9, "kinetic_energy_far_away_eV": 22.17, "degrees_from_the_normal": 23, "turned_by_degrees": 157, "cost_of_the_rest_of_its_way_when_taken_out_eV": 0.03}], "greatest_kinetic_energy_of_one_of_the_slab's_atoms_eV": {"Si": {"in_the_trajectory": 2.73, "from_a_head-on_collision_of_two_free_atoms": 3.34}, "N": {"in_the_trajectory": 0.68, "from_a_head-on_collision_of_two_free_atoms": 6.26}}, "where_the_energy_is_at_the_end_eV": {"the_motion_of_all_that_left": 22.17, "the_motion_of_all_that_stayed": 1.16, "potential_energy": 1.33, "taken_up_by_friction": 0.35, "lost_in_changes_of_electronic_state": 0.0, "lost_by_the_total's_error": -0.02}, "some_steps": {"columns": ["fs", "the projectile's depth, Å", "its kinetic energy, eV", "its nearest atom, Å", "the slab's kinetic energy, eV", "the potential energy, eV"], "rows": [[0.1, -2.46, 25.05, "N 2.97", 0.0, -0.05], [1.0, -1.83, 25.1, "Si 2.44", 0.0, -0.11], [1.9, -1.2, 25.18, "Si 1.81", 0.0, -0.19], [2.9, -0.57, 23.01, "Si 1.19", 0.0, 1.94], [4.0, -0.05, 0.62, "Si 0.69", 0.69, 23.92], [4.6, -0.16, 10.12, "Si 0.83", 2.03, 12.82], [5.7, -0.76, 21.94, "Si 1.52", 2.78, 0.29], [6.6, -1.33, 22.21, "N 2.15", 2.64, 0.16], [7.6, -1.91, 22.22, "N 2.57", 2.47, 0.32], [8.6, -2.49, 22.21, "N 3.06", 2.27, 0.53], [49.7, null, null, null, 1.39, 1.29]]}}, "the_hardest_collision": {"about": "The step with the greatest force on the projectile, before anything had left. Its potential energy counts from the slab at rest and the projectile far away, and is a single point in each method on r²SCAN's structures.", "fs": 4.0, "depth_Å": -0.05, "nearest_atom": "Si", "distance_Å": 0.69, "r²SCAN_force_eV_per_Å": 104.2, "the_projectile's_kinetic_energy_eV": 0.62, "potential_energy_eV": {"r²SCAN": 23.92, "r²SCAN+rVV10": 23.91, "PBEsol": 23.82, "RPBE": 24.12, "HSE06": 24.22}, "the_methods'_spread": "0.40 eV, which is 2% of the impact's energy"}, "starting_structure": {"about": "36 atoms at and beneath the first contact, relaxed in r²SCAN. All places are in Cartesian Å, with x and y from the aim, and z from the host's top. The line of flight crosses x = y = 0 at z = -0.61.", "cell": [[-6.579, 11.395, 0.0], [-13.158, 0.0, 0.0], [0.0, 0.0, 21.5]], "r²SCAN_gap_on_these_k-points_eV": 3.24, "atoms": ["N -1.66 -0.15 0.00", "N 1.42 1.08 -0.46", "N -2.75 2.45 -0.53", "N 3.83 -1.34 -0.53", "Si -0.09 -0.03 -0.61", "Si -2.83 0.76 -0.66", "Si 3.75 -3.03 -0.66", "N 1.02 -1.37 -0.78", "Si 2.49 -0.23 -0.90", "N -0.08 3.37 -1.71", "N -0.08 -4.23 -1.71", "Si 0.83 -2.71 -1.86", "Si 0.83 4.89 -1.86", "N -4.08 0.49 -1.88", "N 2.50 -3.31 -1.88", "N 2.50 4.29 -1.88", "Si -1.80 3.04 -1.93", "Si 4.78 -0.76 -1.93", "Si -1.80 -4.55 -1.93", "Si 0.87 1.90 -1.94", "N 3.69 0.58 -1.99", "N -2.89 -3.22 -1.99", "N -0.31 0.67 -2.19", "N 0.24 -1.99 -3.36", "Si -3.06 -2.25 -3.39", "N 1.83 1.86 -3.40", "Si 3.52 1.55 -3.39", "N -2.30 2.14 -3.40", "N -2.26 -0.73 -3.42", "Si -0.58 -0.43 -3.44", "Si -3.27 0.68 -3.44", "N -0.09 0.39 -4.86", "Si 0.93 1.79 -4.86", "Si 0.56 -2.84 -4.86", "N -0.11 3.16 -4.86", "Si -1.82 2.95 -4.86"]}, "run_times": ["r²SCAN relaxation in VASP (123 atoms): 603 s on 32 vCPUs (Intel Xeon).", "single points of a free atom or molecule in VASP, in several spin states (r²SCAN) (1 atoms): 30 s on 16 vCPUs (AMD EPYC).", "a leg of a r²SCAN trajectory in VASP (124 atoms): 5,221 s on 32 vCPUs (Intel Xeon).", "single points in VASP (r²SCAN, r²SCAN+rVV10, PBEsol, RPBE), 2 runs (123 to 124 atoms): 284 to 285 s each on 32 vCPUs (AMD EPYC).", "single points of a free atom or molecule in VASP, in several spin states (r²SCAN, r²SCAN+rVV10, PBEsol, RPBE) (1 atoms): 65 s on 16 vCPUs (AMD EPYC).", "r²SCAN single point in VASP, with Bader's charges by critic2 (123 atoms): 191 s on 32 vCPUs (Intel Xeon).", "single points in VASP (r²SCAN, HSE06), 2 runs (123 to 124 atoms): 520 to 1,077 s each on 32 vCPUs (AMD EPYC).", "single points of a free atom or molecule in VASP, in several spin states (r²SCAN, HSE06) (1 atoms): 119 s on 16 vCPUs (AMD EPYC)."]}